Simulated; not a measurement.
{"series": "Competing phases: rock-salt BaO with 1 M for Ba in 16 formula units, stress-free", "what_changes": "M", "about": "These values are gathered from the members' own records, and the series may have further members that aren't given here. A pair of members is compared in the methods that have both. The methods disagree on it if two put it in opposite orders, each by more than any stated margin, and it's otherwise too close to tell if one is within that margin. Signs are counted likewise. A percentage is null where the mean size is within the margin. Agreement between methods doesn't show that they're right.", "quantities": [{"quantity": "its energy over the compounds into which it could split, in meV per formula unit", "methods_and_checks": ["DFT in VASP at 0 K, in small ordered cells, from structures that the learned potential PET-MAD proposed. Each functional has its own relaxations, but for HSE06, which is on the r²SCAN+rVV10 structures. For such cells it has no check against measurements. A doped cell is one arrangement in one shape of cell, either of which can decide the sign of a change."], "members": [{"member": "Ca", "r²SCAN+rVV10": 48.2, "PBEsol": 42.0, "LDA": 45.7, "HSE06": 44.8}, {"member": "Mg", "r²SCAN+rVV10": 107.3, "PBEsol": 90.4, "LDA": 96.4, "HSE06": 96.1}], "agreement": {"margin": 1.5, "all methods": {"on_each_member's_sign": {"agree": 2, "disagree": 0}, "on_each_pair's_order": {"agree": 1, "disagree": 0}}, "PBEsol against r²SCAN+rVV10": {"on_each_member's_sign": {"agree": 2, "disagree": 0}, "on_each_pair's_order": {"agree": 1, "disagree": 0}, "mean_difference": -11.5, "mean_absolute_difference_as_percent_of_the_mean_size": 14.9, "mean_absolute_difference_in_changes_between_members_as_percent_of_their_mean_size": 18.1}, "LDA against r²SCAN+rVV10": {"on_each_member's_sign": {"agree": 2, "disagree": 0}, "on_each_pair's_order": {"agree": 1, "disagree": 0}, "mean_difference": -6.7, "mean_absolute_difference_as_percent_of_the_mean_size": 8.6, "mean_absolute_difference_in_changes_between_members_as_percent_of_their_mean_size": 14.2}, "HSE06 against r²SCAN+rVV10": {"on_each_member's_sign": {"agree": 2, "disagree": 0}, "on_each_pair's_order": {"agree": 1, "disagree": 0}, "mean_difference": -7.3, "mean_absolute_difference_as_percent_of_the_mean_size": 9.4, "mean_absolute_difference_in_changes_between_members_as_percent_of_their_mean_size": 13.2}}}]}